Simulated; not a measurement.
{"series": "In clusters on bare RuAl(110)", "what_changes": "the number of atoms", "about": "These values are gathered from the members' own records, and the series may have further members that aren't given here. A pair of members is compared in the methods that have both. The methods disagree on it if two put it in opposite orders, each by more than any stated margin, and it's otherwise too close to tell if one is within that margin. Signs are counted likewise. A percentage is null where the mean size is within the margin. Agreement between methods doesn't show that they're right.", "quantities": [{"quantity": "binding of the last atom, against a lone adatom, in eV", "methods_and_checks": ["Slab DFT in our DFT code, on the lowest flat and heaped clusters that a search with learned potentials and DFT found. Each semilocal method relaxed those, and any hybrid's or VASP's values are single points. A positive binding is a gain. One that breaks or much stretches a bond of the slab counts as reacted, and is used only where no other was found, or where most clusters react. A cluster is heaped if an atom sits on top of others, or stands over 1.2 Å above one and clearly further from the slab, so an upright one counts. Any other is called flat, and can be tilted, puckered or even three-dimensional. Either may be a saddle. This method missed our own marks against measurements. In r²SCAN+rVV10, dimers' binding on metals had a median error of 47% (0.09 eV; always guessing the measured median gives 34%), too strong in 6 of 14, with the right sign in 10 of 11 changes over 0.1 eV. Lone atoms' binding, nearly all on metals, had a median error of 26% (0.53 eV; always guessing the measured median gives 15%), too strong in 21 of 26, with the right sign in 48 of 62 changes over 0.1 eV. Whether the flat cluster of six is the lower gave the observed wetting in 50 of 59 pairs, and wrongly said 'wets' in 9 and 'does not wet' in 0, while guessing that metals alone are wetted gets 50. No nitride, silica or passivated face was among these. The search can miss a form's lowest cluster, and the slab, its mesh or a sheet's cell can be too small. A search of twice the effort from another seed, on 25 random pairs whose surface mostly stays intact, ended over 0.1 eV lower for 8 of 129 structures and as much higher for 1 (by at most 1.2 eV, or 11% of that one's binding against free atoms). It found 6 forms that the first hadn't, and missed 3. With a denser mesh (and a metal one layer thicker) or a wider sheet, the binding per atom of 12 clusters of four against free atoms moved by at most 0.09 eV (2%). Heaped less flat moved by at most 0.11 eV (10% of its mean size), but for one case whose new search missed the lowest heap, by 2.0 eV."], "members": [{"member": "2 atoms", "note": "Its own record lists doubts.", "PBEsol": 0.02, "RPBE": 0.01}, {"member": "3 atoms", "note": "Its own record lists doubts.", "PBEsol": 0.01, "RPBE": -0.02}, {"member": "4 atoms", "note": "Its own record lists doubts.", "RPBE": -0.22}]}, {"quantity": "heaped less flat, for the whole cluster (positive if flat is lower), in eV", "methods_and_checks": ["Slab DFT in our DFT code, on the lowest flat and heaped clusters that a search with learned potentials and DFT found. Each semilocal method relaxed those, and any hybrid's or VASP's values are single points. A positive binding is a gain. One that breaks or much stretches a bond of the slab counts as reacted, and is used only where no other was found, or where most clusters react. A cluster is heaped if an atom sits on top of others, or stands over 1.2 Å above one and clearly further from the slab, so an upright one counts. Any other is called flat, and can be tilted, puckered or even three-dimensional. Either may be a saddle. This method missed our own marks against measurements. In r²SCAN+rVV10, dimers' binding on metals had a median error of 47% (0.09 eV; always guessing the measured median gives 34%), too strong in 6 of 14, with the right sign in 10 of 11 changes over 0.1 eV. Lone atoms' binding, nearly all on metals, had a median error of 26% (0.53 eV; always guessing the measured median gives 15%), too strong in 21 of 26, with the right sign in 48 of 62 changes over 0.1 eV. Whether the flat cluster of six is the lower gave the observed wetting in 50 of 59 pairs, and wrongly said 'wets' in 9 and 'does not wet' in 0, while guessing that metals alone are wetted gets 50. No nitride, silica or passivated face was among these. The search can miss a form's lowest cluster, and the slab, its mesh or a sheet's cell can be too small. A search of twice the effort from another seed, on 25 random pairs whose surface mostly stays intact, ended over 0.1 eV lower for 8 of 129 structures and as much higher for 1 (by at most 1.2 eV, or 11% of that one's binding against free atoms). It found 6 forms that the first hadn't, and missed 3. With a denser mesh (and a metal one layer thicker) or a wider sheet, the binding per atom of 12 clusters of four against free atoms moved by at most 0.09 eV (2%). Heaped less flat moved by at most 0.11 eV (10% of its mean size), but for one case whose new search missed the lowest heap, by 2.0 eV."], "members": [{"member": "3 atoms", "note": "Its own record lists doubts.", "PBEsol": 1.36, "r²SCAN+rVV10": 1.42, "RPBE": 1.02}, {"member": "4 atoms", "note": "Its own record lists doubts.", "PBEsol": 0.8, "r²SCAN+rVV10": 0.86, "RPBE": 0.65}], "agreement": {"all methods": {"on_each_member's_sign": {"agree": 2, "disagree": 0}, "on_each_pair's_order": {"agree": 1, "disagree": 0}}, "r²SCAN+rVV10 against PBEsol": {"on_each_member's_sign": {"agree": 2, "disagree": 0}, "on_each_pair's_order": {"agree": 1, "disagree": 0}, "mean_absolute_difference_as_percent_of_the_mean_size": 5.6, "mean_absolute_difference_in_changes_between_members_as_percent_of_their_mean_size": 0.0}, "RPBE against PBEsol": {"on_each_member's_sign": {"agree": 2, "disagree": 0}, "on_each_pair's_order": {"agree": 1, "disagree": 0}, "mean_difference": -0.245, "mean_absolute_difference_as_percent_of_the_mean_size": 22.7, "mean_absolute_difference_in_changes_between_members_as_percent_of_their_mean_size": 33.9}}}]}